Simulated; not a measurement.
{"reaction": "Si(CH2CH3)(CH3)3 + Zn(C2H5)2 → Si(CH2CH3)2(CH3)2 + Zn(C2H5)(CH3)", "what": "Exchange of ligands in the gas: CH3 on Si changes places with C2H5 on the Zn of Zn(C2H5)2.", "about": "One reaction of two uncharged molecules in the gas. The first is a precursor for atomic layer or chemical vapour deposition, a fragment of one or the product of its earlier exchanges, and the other a co-reactant, etchant, by-product or radical that it may meet. Such reactions run where doses overlap, and are only analogues of those on a surface. The reaction was listed by rule, so the same pair may react faster in another way, and its molecules may never have been made. Each is taken as a monomer, though some, such as BH3 and many of Al's, dimerise. Formulas show which atoms are joined, and no multiple bonds.", "method": {"program": "PySCF 2.15.1, in Gaussian basis sets with density fitting. Elements beyond Kr have scalar-relativistic core potentials, and lighter ones no relativity.", "search": "The learned potential OrbMol-v2 searched each molecule's shapes, conformers and spins. It sought the path from random guesses with the bonds half made, and by drawing the free molecules together, and followed each saddle down on both sides. Isomers of one complex are taken to interconvert freely.", "structures": "The lowest few forms of each molecule and the lowest path's saddles were relaxed in ωB97X-D3(BJ), in def2-TZVP with def2-SVP on C and H. So were that path's intermediates, and the reactants' complex and the deepest one where the potential binds them by over 34 kJ/mol, in one whole spin. That functional also gave the harmonic vibrations (by finite differences), the dipoles, the Mayer bond orders and the Hirshfeld charges, whose free atoms are spherical, spin-restricted Hartree–Fock ones.", "energies": "Single points on those structures in def2-TZVPD, with no counterpoise correction. ωB97M-V is the main method, and each molecule has the spin that is lowest in it. Open shells are unrestricted, and so is a singlet saddle, pair's complex or molecule with a partly filled d shell, where ωB97X-D3(BJ) finds that lower. Those states were tested for stability only in that functional, from which the others start. The d⁰ molecules of Cr, Ru and Os were tested too, unless a doubt says otherwise, but are taken as open shells only where all four functionals prefer that by 8 kJ/mol or more, since exact exchange favours it. Other singlet molecules are restricted and untested. r²SCAN has no exact exchange, and usually puts barriers too low. Spin–orbit coupling is left out, but for the levels of free O, OH and halogen atoms, which are from separate first-order PBE0 runs in our DFT code.", "CCSD(T)": "On restricted Hartree–Fock orbitals with a frozen core, in def2-TZVPP, plus MP2's change on going to def2-QZVPP. It isn't extrapolated to a complete basis. Transition metals' outer s and p shells, and the d shells of Ga to Br and In to I, are correlated in these valence bases with no counterpoise correction, which overbinds their saddles and complexes (by up to 26 kJ/mol, or 39%, in a few tests in MP2).", "thermal_terms": "Ideal gases at 1 bar, of rigid rotors with unscaled harmonic vibrations, each in one conformer. The entropy of modes under about 100 cm⁻¹ is damped by Grimme's formula. All the methods share these terms.", "rates": "Transition-state theory from the free reactants over each saddle, with Eckart's tunnelling. That is in series with their meeting, as hard spheres 5 Å across, and with the products' parting, by detailed balance with such a meeting (or for a single product, with its falling apart at kT/h). They're forward rates, in the limit of high pressure, with any complex in a steady state. An error of 10 kJ/mol changes one eightfold at 300 °C. The shared entropies' error can be tenfold too, and isn't in the spread."}, "known_errors": ["Against measurements on small molecules, ωB97M-V missed three of our five marks. Its reaction enthalpies are off by 7 kJ/mol on average (8%) in 27 cases with no transition metal, which passed, and by 20 (24%) in 14 with one, which missed. Its 16 rates of abstraction are off threefold on average, which passed. Its 12 other rates are off twentyfold, and their changes between like cases by 106%, which missed. The worst are its only two of transition metals: Ti(NMe2)4 with NH3 is ten million times too slow, for no known reason, and Fe(CO)4 with H2, which changes spin, 20,000 times too fast. Its 20 activation energies are off by 7 kJ/mol (42%), which missed. In that order CCSD(T), which lacks that Ti case, is off by 6%, 16%, elevenfold, eightfold and 21%. Four more cases have no calculated rate. Nearly all the rates are of silanes and germanes, and none is of Mo, W, Ru, Rh or Ir, nor of an exchange between centres, a silylation, an addition to an oxo or a transfer of O.", "In 47 random cases with a rate, most of them small, a separate search from other random starts gave one over ten times higher in 1 (2%), by 300,000 times, and over ten times lower in 2.", "DFT refines only the potential's lowest saddle for a stage, unless that fails. "], "molecules": {"Si(CH2CH3)(CH3)3": {"spin": "singlet", "reacting_bonds": ["Si–C 1.87 Å, order 1.13"], "charges_e": ["Si +0.38"], "dipole_D": 0.05, "symmetry_number": 1}, "Zn(C2H5)2": {"spin": "singlet", "reacting_bonds": ["Zn–C 1.96 Å, order 0.97"], "charges_e": ["Zn +0.48"], "dipole_D": 0.13, "symmetry_number": 2}, "Si(CH2CH3)2(CH3)2": {"spin": "singlet", "reacting_bonds": ["Si–C 1.88 Å, order 1.07"], "charges_e": ["Si +0.38"], "dipole_D": 0.06, "symmetry_number": 2}, "Zn(C2H5)(CH3)": {"spin": "singlet", "reacting_bonds": ["Zn–C 1.94 Å, order 1.01"], "charges_e": ["Zn +0.48"], "dipole_D": 0.09, "symmetry_number": 1}}, "reaction_enthalpy_at_298_K_kJ_mol": {"ωB97M-V": -10.9, "PW6B95-D3(BJ)": -9.9, "PBE0-D3(BJ)": -9.5, "r²SCAN-D4": -8.5, "CCSD(T)": -8.5, "range": "2.4 kJ/mol, 25% of their mean size", "signs": "agree"}, "of_which_zero_point_kJ_mol": -0.4, "reaction_entropy_at_298_K_J_mol_K": -1.3, "ωB97M-V_reaction_free_energy_at_1_bar_kJ_mol": {"100 °C": -10.4, "200 °C": -10.2, "300 °C": -10.0, "400 °C": -9.7}, "paths": [{"whole_spin": "singlet", "tries": 208, "path": "The lowest found. A lower one may exist.", "stages": [{"saddle_between": "the reactants' complex and the products' complex, by descents on the potential, whose saddle is like this one", "imaginary_mode_cm-1": "251i", "enthalpy_over_the_free_reactants_at_298_K_kJ_mol": {"ωB97M-V": 200.8, "PW6B95-D3(BJ)": 194.9, "PBE0-D3(BJ)": 197.4, "r²SCAN-D4": 190.3, "range": "10.5 kJ/mol, 5% of their mean size", "signs": "agree"}, "of_which_zero_point_kJ_mol": 6.1, "entropy_at_298_K_J_mol_K": -216.5, "parting": ["Si–C 2.33 Å, order 0.44", "Zn–C 2.15 Å, order 0.45"], "forming": ["Si–C 2.31 Å, order 0.47", "Zn–C 2.09 Å, order 0.66"], "other_bonds_between_the_two": ["Si–Zn 2.47 Å, order 0.27"], "charge_on_the_first_reactants_atoms_e": -0.08, "structure_Å": "C 0.00 0.00 0.00; H 0.00 -0.55 -0.95; H -0.32 1.03 -0.23; H -0.78 -0.45 0.63; C 1.38 -0.03 0.67; H 1.68 -1.08 0.83; H 1.32 0.42 1.68; Si 2.80 0.73 -0.35; C 4.31 0.47 0.74; H 4.96 -0.30 0.29; H 4.01 0.12 1.74; H 4.92 1.38 0.86; C 2.64 -0.42 -1.86; H 1.89 -0.03 -2.57; H 2.31 -1.42 -1.55; H 3.58 -0.50 -2.42; C 1.93 2.73 0.47; H 2.14 3.81 0.33; H 2.62 2.43 1.27; H 0.90 2.62 0.84; Zn 2.03 2.71 -1.62; C 1.07 3.45 -3.15; H 0.84 4.51 -2.96; H 0.08 2.95 -3.23; C 1.83 3.30 -4.48; H 2.81 3.81 -4.44; H 2.04 2.24 -4.71; H 1.28 3.72 -5.34; C 4.07 2.05 -1.77; H 3.96 2.02 -2.87; H 4.81 1.25 -1.57; C 4.65 3.39 -1.31; H 4.00 4.25 -1.57; H 5.63 3.61 -1.78; H 4.80 3.43 -0.22"}]}], "rates": {"°C": [100, 200, 300, 400], "log10_rate_constant_cm3_per_molecule_and_s": {"ωB97M-V": [-45.8, -39.7, -35.7, -32.8], "PW6B95-D3(BJ)": [-45.0, -39.1, -35.1, -32.4], "PBE0-D3(BJ)": [-45.4, -39.3, -35.4, -32.6], "r²SCAN-D4": [-44.4, -38.6, -34.7, -32.0], "range": [1.4, 1.1, 1.0, 0.8]}, "ωB97M-V_log10_chance_per_collision": [-36.3, -30.2, -26.2, -23.4], "ωB97M-V_limited_at_300_°C_by": "a saddle", "ωB97M-V_tunnelling_factor_at_the_highest_saddle": [1.0, 1.0, 1.0, 1.0]}, "run_times": ["search over shapes, conformers and spins, with the learned potential OrbMol-v2, 4 runs (12 to 23 atoms): 16 to 81 s each on 4 vCPUs (AMD EPYC, Intel Xeon).", "ωB97X-D3(BJ) relaxations and vibrations, and single points in four functionals, in PySCF, 3 runs (15 to 23 atoms): 303 to 719 s each on 8 vCPUs (AMD EPYC).", "ωB97X-D3(BJ) relaxations and vibrations, and single points in four functionals, in PySCF (12 atoms): 303 s on 4 vCPUs (Intel Xeon).", "search for a reaction's path, with the learned potential OrbMol-v2, 2 runs (35 atoms): 1,582 to 1,687 s each on 16 vCPUs (AMD EPYC).", "ωB97X-D3(BJ) saddle search and vibrations, and single points in four functionals, in PySCF (35 atoms): 4,946 s on 16 vCPUs (AMD EPYC).", "CCSD(T) in a triple-zeta basis, and MP2 in that and a quadruple-zeta one, in PySCF, 2 runs (15 to 20 atoms): 1,568 to 1,953 s each on 16 vCPUs (AMD EPYC).", "CCSD(T) in a triple-zeta basis, and MP2 in that and a quadruple-zeta one, in PySCF (23 atoms): 2,400 s on 32 vCPUs (AMD EPYC).", "CCSD(T) in a triple-zeta basis, and MP2 in that and a quadruple-zeta one, in PySCF (12 atoms): 575 s on 8 vCPUs (AMD EPYC)."]}